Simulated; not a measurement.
{"property": "local vibrational modes of a defect", "host": "diamond", "formula": "C", "defect": "N on a site of C paired with Sn on a site of C", "symbol": "N_C–Sn_C", "charge": "0", "space_group_of_the_host": "Fd-3m", "series": ["Local modes of N on a site of C paired with another defect, in diamond", "Local modes of N_C–Sn_C in diamond, by charge", "Local modes of N_C–Sn_C(0) across hosts"], "method": "Every value is calculated by DFT, and not measured, in the plane-wave PAW program VASP 6.6.1, and is in the meta-GGA r²SCAN unless it's under another method's name. The cell has 96 sites, on the lattice of r²SCAN in our DFT code, with one mean-value k-point, a cutoff of 500 eV and the PAW files C_GW_new, N_GW_new and Sn_d. Each run began with a rough one in PBEsol. The form and spin that it starts from were the lowest at this charge in HSE06, in a search of many sites, shapes and spins in our DFT code, on an earlier build, in which this charge is stable for some Fermi levels. That leaves out states whose carrier spreads into the host's bands. Such a search misses a lower form in about 4% of cases. r²SCAN relaxed that start, and moved the light atom (N#1) by ±0.02 Å along three axes. The other force constants began as the perfect supercell's in r²SCAN, with guessed springs for new bonds. Those that a local mode needs were then calculated, by further moves along it, until at least 95% of it lay along calculated moves. That analysis is by our own code. To compare methods, the screened hybrid HSE06 and the GGAs PBEsol and RPBE were each set to relax the defect in that cell, and to move one light atom there along its stiffest axis. All keep that one lattice. Each method's own would change its values. There is no dispersion term, spin–orbit coupling, temperature or zero-point expansion of the lattice.", "lab_check": "For modes of heavier atoms, r²SCAN passed a check against 45 measured lines in semiconductors, with none in an oxide. It found no mode for one. Its harmonic values of the rest were 2.0% off on average and 9% at worst, and its changes between defects in one host were 8% off, with the right sign in 269 of the 270 that were over 3%. HSE06 was about 2% off, and PBEsol and RPBE 3 to 4% too low. Over both H and heavier atoms, 45 isotope shifts were 4.6% off. Most of the measured lines were read in abstracts, reviews and tables, and no mode in a gap of the host's bands was among them.", "known_error": "In 95 defects in oxides, nitrides and other crystals with wide gaps, a cell of about twice this size changed local modes by 0.5% on average and 2.6% at most, but for one that relaxed otherwise. A 2×2×2 k-mesh changed those of about 120 defects by 0.2% on average and 3% at most. Harder PAW files at 950 eV changed 115 defects' modes by 0.5% on average and 7% at most. Moving every atom changed three defects' by at most 0.2%. A mode near a band's edge can count as local in one cell and not in another, and one can be missed if it's weakly localised, above all in a gap, or if it lies mostly on a displaced neighbour. Under 1,000 cm⁻¹ HSE06's values, which come from its forces, are now and then rough. ", "definitions": "A local mode here lies outside the perfect crystal's phonon bands (over 1% above their top, or in a gap and 2.5% clear of them), and has at least 30% of its kinetic energy on the light atoms and their neighbours. The defect's other atoms may have modes of their own, which are given apart, and only where they were calculated and lie over 2% above the bands. The point group is that of the atoms within about 3 Å of the defect, to 0.05 Å. Modes that it makes degenerate are given as one, at their mean, since the cell's shape and its k-points can split them, and can lower the point group too. Wavenumbers are harmonic unless they're called anharmonic, and are for each element's commonest isotope. Whether a mode shows in infrared absorption or Raman scattering isn't calculated. A light atom's force constants and own wavenumbers are with every other atom held, along its three principal axes, and aren't lines of a spectrum. Its quartiles are those of the wavenumbers among which its kinetic energy along that axis is shared once all atoms move. Inside the host's bands these are rough, since they rest mostly on the perfect crystal's force constants, and are no sharp lines. A small v is a vacancy.", "structure_in_r²SCAN": {"shape": "One N lies 0.48 Å from a 4-fold site of C, with 2 C at 1.40 to 1.41 Å and 1 Sn at 1.85 Å. One Sn lies on a 4-fold site of C, with 1 N at 1.85 Å and 7 C at 1.88 to 2.58 Å. Those two atoms are 1.85 Å apart.", "point_group": "Cs", "atoms_Å": {"N#1": "0.000 0.000 0.000", "C#2": "0.978 0.592 0.812", "C#3": "-0.822 0.580 -0.985", "Sn#4": "0.887 -1.344 -0.907", "C#5": "-0.929 -1.516 0.912"}, "largest_force_left_eV/Å": 0.004}, "electrons_in_r²SCAN": {"net_spin_μB": 1, "moments_in_the_atoms'_spheres_μB": {"N#1": 0.2, "C#5": 0.42}, "least_gap_within_one_spin_at_the_k_point_eV": 2.7, "energies_of_other_net_spins_above_it_unrelaxed_eV": {"3 μB": 4.86}}, "top_of_the_host's_phonon_bands_in_r²SCAN": "1349 cm⁻¹, from the force constants of a perfect cell of 216 sites.", "local_modes": "In r²SCAN none was found about N#1, whose motion is shared among the host's own modes, or only weakly localised.", "light_atoms_in_r²SCAN": [{"atom": "N#1", "neighbours_Å": {"C#2": 1.402, "C#3": 1.408, "Sn#4": 1.848}, "principal_axes": [{"axis": "-0.14 0.85 0.51", "force_constant_eV/Å²": 59.2, "own_wavenumber_cm⁻¹": 1072, "quartiles_cm⁻¹": [950, 1110, 1230]}, {"axis": "0.78 -0.22 0.58", "force_constant_eV/Å²": 55.2, "own_wavenumber_cm⁻¹": 1036, "quartiles_cm⁻¹": [580, 1130, 1330]}, {"axis": "0.61 0.48 -0.64", "force_constant_eV/Å²": 23.6, "own_wavenumber_cm⁻¹": 677, "quartiles_cm⁻¹": [450, 640, 750]}]}], "own_wavenumber_of_N#1_along_its_stiffest_axis": {"by_method_cm⁻¹": {"r²SCAN": 1072, "HSE06": 1078, "PBEsol": 1036, "RPBE": 1041}, "methods'_range_as_%_of_their_mean": 4.0}, "bonds_by_method_Å": {"mean from N#1 to C#2 and C#3": {"r²SCAN": 1.405, "HSE06": 1.405, "PBEsol": 1.408, "RPBE": 1.41}}, "host_crystal": {"primitive_cell_Å": ["0.0000 1.7799 -1.7799", "-1.7799 -1.7799 0.0000", "0.0000 1.7799 1.7799"], "supercell_matrices": {"96 sites": [[2, 4, 4], [0, 4, 1], [-2, 0, 3]]}}, "run_times": ["r²SCAN relaxation, force constants and local modes, in VASP, in the small cell (96 atoms): 4,350 s on 16 vCPUs (AMD EPYC).", "HSE06 relaxation and displacements, in VASP, in the small cell (96 atoms): 863 s on 32 vCPUs (Intel Xeon).", "PBEsol relaxation and displacements, in VASP, in the small cell (96 atoms): 319 s on 16 vCPUs (Intel Xeon).", "RPBE relaxation and displacements, in VASP, in the small cell (96 atoms): 357 s on 16 vCPUs (AMD EPYC).", "r²SCAN single point at another spin, in VASP, in the small cell (96 atoms): 185 s on 16 vCPUs (AMD EPYC)."]}